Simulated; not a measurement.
{"series": "Paramagnetic pairs with Sn on a site of Ga in zinc-blende GaAs, at the charge +1", "what_changes": "its partner (a small v is a vacancy)", "about": "These values are gathered from the members' own records, and the series may have further members that aren't given here. A pair of members is compared in the methods that have both. The methods disagree on it if two put it in opposite orders, each by more than any stated margin, and it's otherwise too close to tell if one is within that margin. Signs are counted likewise. A percentage is null where the mean size is within the margin. Agreement between methods doesn't show that they're right.", "quantities": [{"quantity": "the principal hyperfine coupling of ⁷⁵As, for the shell and along the axis where it's largest in HSE06, in MHz", "methods_and_checks": ["These are calculated by DFT in VASP, in HSE06, a dielectric-dependent PBE0, r²SCAN and PBEsol, all at HSE06's static structure, with no spin–orbit coupling. Even in the hybrids, a small isotropic part can be off by tens of per cent or more for that reason, as each record's tests on radicals show. Each cell has one k-point. For the same spin density a coupling goes as 1/S. Against measured couplings, HSE06's median error in size was 7% for nuclei other than transition-metal guests' own, which passed our check, and 39% for those, which missed it: d³ and d⁵ ions were too small, and the d⁷ and d⁸ ions of Co, Ni and Cu too large."], "members": [{"member": "H_i, S = 1/2", "note": "never the lowest charge", "HSE06": 438.0, "DD-PBE0": 401.0, "r²SCAN": 448.0, "PBEsol": 352.0}, {"member": "O_As, S = 1/2", "note": "never the lowest charge", "HSE06": 76.3, "DD-PBE0": 68.7, "r²SCAN": 82.9, "PBEsol": 65.8}, {"member": "v_As, S = 1/2", "note": "never the lowest charge", "HSE06": 308.0, "DD-PBE0": 291.0, "r²SCAN": 311.0, "PBEsol": 284.0}], "agreement": {"margin": 1.0, "all methods": {"on_each_member's_sign": {"agree": 3, "disagree": 0}, "on_each_pair's_order": {"agree": 3, "disagree": 0}}, "DD-PBE0 against HSE06": {"on_each_member's_sign": {"agree": 3, "disagree": 0}, "on_each_pair's_order": {"agree": 3, "disagree": 0}, "mean_difference": -20.5, "mean_absolute_difference_as_percent_of_the_mean_size": 7.5, "mean_absolute_difference_in_changes_between_members_as_percent_of_their_mean_size": 8.1}, "r²SCAN against HSE06": {"on_each_member's_sign": {"agree": 3, "disagree": 0}, "on_each_pair's_order": {"agree": 3, "disagree": 0}, "mean_difference": 6.53, "mean_absolute_difference_as_percent_of_the_mean_size": 2.4, "mean_absolute_difference_in_changes_between_members_as_percent_of_their_mean_size": 1.9}, "PBEsol against HSE06": {"on_each_member's_sign": {"agree": 3, "disagree": 0}, "on_each_pair's_order": {"agree": 3, "disagree": 0}, "mean_difference": -40.2, "mean_absolute_difference_as_percent_of_the_mean_size": 14.7, "mean_absolute_difference_in_changes_between_members_as_percent_of_their_mean_size": 20.9}}}, {"quantity": "the principal hyperfine coupling of ⁶⁹Ga, for the shell and along the axis where it's largest in HSE06, in MHz", "methods_and_checks": ["These are calculated by DFT in VASP, in HSE06, a dielectric-dependent PBE0, r²SCAN and PBEsol, all at HSE06's static structure, with no spin–orbit coupling. Even in the hybrids, a small isotropic part can be off by tens of per cent or more for that reason, as each record's tests on radicals show. Each cell has one k-point. For the same spin density a coupling goes as 1/S. Against measured couplings, HSE06's median error in size was 7% for nuclei other than transition-metal guests' own, which passed our check, and 39% for those, which missed it: d³ and d⁵ ions were too small, and the d⁷ and d⁸ ions of Co, Ni and Cu too large."], "members": [{"member": "H_i, S = 1/2", "note": "never the lowest charge. In PBEsol this coupling differs between the one k-point and a mesh by 19% of the larger.", "HSE06": 73.4, "DD-PBE0": 66.6, "r²SCAN": 71.9, "PBEsol": 59.4}, {"member": "O_As, S = 1/2", "note": "never the lowest charge", "HSE06": 38.3, "DD-PBE0": 34.7, "r²SCAN": 36.9, "PBEsol": 33.1}, {"member": "v_As, S = 1/2", "note": "never the lowest charge", "HSE06": 2151.0, "DD-PBE0": 1966.0, "r²SCAN": 2070.0, "PBEsol": 1804.0}], "agreement": {"margin": 1.0, "all methods": {"on_each_member's_sign": {"agree": 3, "disagree": 0}, "on_each_pair's_order": {"agree": 3, "disagree": 0}}, "DD-PBE0 against HSE06": {"on_each_member's_sign": {"agree": 3, "disagree": 0}, "on_each_pair's_order": {"agree": 3, "disagree": 0}, "mean_difference": -65.1, "mean_absolute_difference_as_percent_of_the_mean_size": 8.6, "mean_absolute_difference_in_changes_between_members_as_percent_of_their_mean_size": 8.6}, "r²SCAN against HSE06": {"on_each_member's_sign": {"agree": 3, "disagree": 0}, "on_each_pair's_order": {"agree": 3, "disagree": 0}, "mean_difference": -28.0, "mean_absolute_difference_as_percent_of_the_mean_size": 3.7, "mean_absolute_difference_in_changes_between_members_as_percent_of_their_mean_size": 3.8}, "PBEsol against HSE06": {"on_each_member's_sign": {"agree": 3, "disagree": 0}, "on_each_pair's_order": {"agree": 3, "disagree": 0}, "mean_difference": -122.0, "mean_absolute_difference_as_percent_of_the_mean_size": 16.2, "mean_absolute_difference_in_changes_between_members_as_percent_of_their_mean_size": 16.2}}}]}